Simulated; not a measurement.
{"series": "Selective deposition: each precursor on a layer of benzotriazole on bare Mo(110)", "what_changes": "the precursor", "about": "These values are gathered from the members' own records, and the series may have further members that aren't given here. A pair of members is compared in the methods that have both. The methods disagree on it if two put it in opposite orders, each by more than any stated margin, and it's otherwise too close to tell if one is within that margin. Signs are counted likewise. A percentage is null where the mean size is within the margin. Agreement between methods doesn't show that they're right.", "quantities": [{"quantity": "the whole precursor's adsorption energy on the full layer, in eV", "methods_and_checks": ["Plane-wave PAW DFT on slabs in the DFT code. Learned potentials proposed the structures, r²SCAN+rVV10 converged them, and any other method is a single point on those. Energies have no zero-point terms. Each member has the fastest of its searched reactions, by transition-state theory at 250 °C and 10 Pa, so the sort can change along the series. A product can fall back until its by-product leaves, or until a further step uses it up, which is assumed to take a second. An H atom that splits off an arriving molecule on a metal is assumed not to return. The layer is one packing in a small periodic cell, on an ideal slab, and a missing molecule repeats in every cell. A real layer has a range of gaps, and boundaries and dirt, and can spread aside to make room. A co-reactant can also change it, as by hydrolysing a silane's remaining ligands. So these numbers don't say whether a real film grows. No barrier in a layer has been checked against a measurement. Forty cases on layers were searched again, from another seed and with twice the effort. In r²SCAN+rVV10, 76 bound states moved by 0.06 eV on average (5% of the binding), and three were lower by 0.2 to 0.9 eV. 126 reactions' tops moved by 0.15 eV (13% of their mean distance from the gas's level): 12 were lower by 0.2 to 1.3 eV, and 14 higher by 0.2 to 1.0. So the fastest rate at 250 °C moved over a hundredfold on 17 of 75 faces. Both searches share their potentials and their rules for sites, and can miss the same path. These are calculated steps on ideal slabs, and no forecast of whether or where a film grows, even where the methods agree. A rule that we built on such steps called 22 of 50 published cases of selective deposition rightly (44%), where always saying “no selectivity” gets 25."], "members": [{"member": "Mo(CO)₆ [hexacarbonylmolybdenum]", "r²SCAN+rVV10": -0.63, "rev-vdW-DF2": -0.5, "optB88-vdW": -0.7}, {"member": "MoCl₅ [molybdenum pentachloride]", "r²SCAN+rVV10": -3.9, "rev-vdW-DF2": -3.14, "optB88-vdW": -3.28}, {"member": "MoO₂Cl₂ [dichlorodioxomolybdenum]", "r²SCAN+rVV10": -3.21, "rev-vdW-DF2": -2.73, "optB88-vdW": -2.85}], "agreement": {"margin": 0.1, "all methods": {"on_each_member's_sign": {"agree": 3, "disagree": 0}, "on_each_pair's_order": {"agree": 3, "disagree": 0}}, "rev-vdW-DF2 against r²SCAN+rVV10": {"on_each_member's_sign": {"agree": 3, "disagree": 0}, "on_each_pair's_order": {"agree": 3, "disagree": 0}, "mean_difference": 0.457, "mean_absolute_difference_as_percent_of_the_mean_size": 17.7, "mean_absolute_difference_in_changes_between_members_as_percent_of_their_mean_size": 19.3}, "optB88-vdW against r²SCAN+rVV10": {"on_each_member's_sign": {"agree": 3, "disagree": 0}, "on_each_pair's_order": {"agree": 3, "disagree": 0}, "mean_difference": 0.303, "mean_absolute_difference_as_percent_of_the_mean_size": 13.6, "mean_absolute_difference_in_changes_between_members_as_percent_of_their_mean_size": 21.1}}}, {"quantity": "the whole precursor's adsorption energy on the layer with one molecule missing, in eV", "methods_and_checks": ["Plane-wave PAW DFT on slabs in the DFT code. Learned potentials proposed the structures, r²SCAN+rVV10 converged them, and any other method is a single point on those. Energies have no zero-point terms. Each member has the fastest of its searched reactions, by transition-state theory at 250 °C and 10 Pa, so the sort can change along the series. A product can fall back until its by-product leaves, or until a further step uses it up, which is assumed to take a second. An H atom that splits off an arriving molecule on a metal is assumed not to return. The layer is one packing in a small periodic cell, on an ideal slab, and a missing molecule repeats in every cell. A real layer has a range of gaps, and boundaries and dirt, and can spread aside to make room. A co-reactant can also change it, as by hydrolysing a silane's remaining ligands. So these numbers don't say whether a real film grows. No barrier in a layer has been checked against a measurement. Forty cases on layers were searched again, from another seed and with twice the effort. In r²SCAN+rVV10, 76 bound states moved by 0.06 eV on average (5% of the binding), and three were lower by 0.2 to 0.9 eV. 126 reactions' tops moved by 0.15 eV (13% of their mean distance from the gas's level): 12 were lower by 0.2 to 1.3 eV, and 14 higher by 0.2 to 1.0. So the fastest rate at 250 °C moved over a hundredfold on 17 of 75 faces. Both searches share their potentials and their rules for sites, and can miss the same path. These are calculated steps on ideal slabs, and no forecast of whether or where a film grows, even where the methods agree. A rule that we built on such steps called 22 of 50 published cases of selective deposition rightly (44%), where always saying “no selectivity” gets 25."], "members": [{"member": "Mo(CO)₆ [hexacarbonylmolybdenum]", "r²SCAN+rVV10": -5.37, "rev-vdW-DF2": -4.81, "optB88-vdW": -4.56}, {"member": "MoCl₅ [molybdenum pentachloride]", "note": "No sound bound state of the whole precursor was found, but a pose reacted as DFT relaxed it."}, {"member": "MoO₂Cl₂ [dichlorodioxomolybdenum]", "r²SCAN+rVV10": -4.98, "rev-vdW-DF2": -4.46, "optB88-vdW": -4.47}], "agreement": {"margin": 0.1, "all methods": {"on_each_member's_sign": {"agree": 2, "disagree": 0}, "on_each_pair's_order": {"agree": 0, "disagree": 0, "too_close_to_tell": 1}}, "rev-vdW-DF2 against r²SCAN+rVV10": {"on_each_member's_sign": {"agree": 2, "disagree": 0}, "on_each_pair's_order": {"agree": 1, "disagree": 0}, "mean_difference": 0.54, "mean_absolute_difference_as_percent_of_the_mean_size": 10.4, "mean_absolute_difference_in_changes_between_members_as_percent_of_their_mean_size": 10.3}, "optB88-vdW against r²SCAN+rVV10": {"on_each_member's_sign": {"agree": 2, "disagree": 0}, "on_each_pair's_order": {"agree": 0, "disagree": 0, "too_close_to_tell": 1}, "mean_difference": 0.66, "mean_absolute_difference_as_percent_of_the_mean_size": 12.8, "mean_absolute_difference_in_changes_between_members_as_percent_of_their_mean_size": 76.9}}}]}